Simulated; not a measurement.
{"property": "how strain changes a point defect's energies", "host": "monoclinic ZrO2", "formula": "ZrO2", "defect": "C on a site of O paired with an interstitial H", "symbol": "C_O–H_i", "method": "Plane-wave PAW DFT, in a supercell of 144 sites with one k-point away from Γ, Gaussian smearing of 0.01 eV and no symmetry, at 0 K and without vibrations, dispersion or spin–orbit coupling. Each charge starts from its own lowest site, structure and spin, which a search of many sites, rebonded shapes and random moves had found in r²SCAN and HSE06, without strain and with an older build. HSE06 relaxed the atoms to 0.005 eV/Å without strain, and to 0.01 at each strain of the series. DD-r²SCAN and r²SCAN each moved the atoms again, without strain. Each method has its own lattice and elastic constants, and its cutoff's middle is 510 eV in HSE06, 570 eV in DD-r²SCAN and 570 eV in r²SCAN. DD-r²SCAN is a dielectric-dependent global hybrid on r²SCAN, whose 20.6% of exact exchange is the inverse of r²SCAN's optical permittivity. Each relaxed cell was searched for lower electronic states. A strained one starts from the unstrained structure and magnetic order, so another form may come lower under strain. Dipoles come from the stress less the perfect supercell's, averaged over the defect's own symmetry. Charged formation energies have Kumagai and Oba's correction, with r²SCAN's static permittivity and its slope in the strain. Their dipoles take the band edge's own slope, in place of the program's estimated offset.", "known_error": "Against measurements, and as a share of their mean size, HSE06 missed the volumes of 12 dopants in Si, Ge, GaAs and diamond by 20% on average, the pressure shifts of 16 levels in Si, Ge, GaAs and InP by 19%, and the traceless dipoles of 6 defects in Si and diamond by 26%, with every clear sign right. Most of those levels' shifts are largely the band's own. No other host was checked, and so no oxide or nitride.", "definitions": "Strain and stress are positive in tension. The conventional cell's a lies along x and its b in the plane of x and y, and tensors are listed as xx, yy, zz, yz, xz and xy. The elastic dipole is minus the formation energy's slope in the strain, with the atoms' chemical potentials fixed. The relaxation volume is that energy's slope in the pressure, where 1 Å³ is 6.24 meV/GPa. It's the crystal's change of volume at a fixed number of sites. An atom's listed neighbours are only its nearest, and may leave out bonds that are over about a tenth longer. A charged defect's values depend on where its electrons go, and have the Fermi level tied to the valence band's top unless they name the conduction band. Where a strain splits either edge, dipoles and slopes take its mean, while the series takes the highest valence state and the lowest conduction one. Under biaxial strain the crystal is a film on the named plane with a free face, and under uniaxial stress a bar along the named direction with free sides, both by linear elasticity. The values hold only for the printed form and its copies under the host's symmetry. Any form on an unlike site or along an unlike bond wasn't strained, though it can lie close in energy and have slopes of the other sign.", "notes": ["By the search it can also take the charge -3, +5 and +7, at which it wasn't strained."], "host_crystal": {"space_group": "P2_1/c", "a_b_c_Å": {"HSE06": [5.15, 5.197, 5.323], "DD-r²SCAN": [5.135, 5.199, 5.305], "r²SCAN": [5.153, 5.225, 5.33]}, "β_in_HSE06_degrees": 99.6, "volume_per_atom_Å3": {"HSE06": 11.71, "DD-r²SCAN": 11.65, "r²SCAN": 11.8}, "bulk_modulus_GPa": {"HSE06": 203, "DD-r²SCAN": 185, "r²SCAN": 176}, "elastic_constants_in_HSE06_GPa": {"C11": 344, "C12": 177, "C13": 107, "C15": 45, "C22": 393, "C23": 170, "C25": -6, "C33": 293, "C35": 1, "C44": 87, "C46": -10, "C55": 92, "C66": 130}, "band_gap_eV": {"HSE06": 5.3, "DD-r²SCAN": 6.02, "r²SCAN": 4.15}, "gap_under_pressure_meV_per_GPa": {"HSE06": -3.6, "DD-r²SCAN": 1.9, "r²SCAN": 0.8}, "dipole_to_add_per_unit_charge_for_the_conduction_band_in_HSE06_eV": [0.1, 3.7, -3.5, 0.0, -2.1, 0.0]}, "states": [{"charge": 3, "net_spin_μB": 0, "structure_in_HSE06": {"point_group_within_0.1_Å": "1", "in_words": "One H lies between the sites, with 1 C at 1.08 Å. One C lies between the sites, with 1 H at 1.08 Å, 2 O at 1.43 to 1.44 Å and 1 Zr at 2.24 Å. A site of O, which in the perfect crystal has 3 neighbours at a mean 2.08 Å, is empty, with 3 Zr at 2.29 to 2.31 Å from its middle. The host's other largest moves are O by 0.60 Å and O by 0.33 Å.", "nearest_atoms_Å": ["H -0.75 -0.28 0.04", "C 0.14 -0.89 0.09", "O 0.25 -1.61 -1.15", "O -0.04 -1.86 1.13", "Zr 2.08 -0.48 -0.95", "Zr 1.43 1.85 1.87", "Zr -1.29 2.34 -0.49", "O 0.99 0.46 -2.48"]}, "Bader_charges_and_volumes_in_HSE06": "H -0.02 e and 3.6 Å³; C +0.53 e and 8.1 Å³; the perfect host's O -1.36 e and 12.7 Å³; the perfect host's Zr +2.73 e and 9.8 Å³", "elastic_dipole_eV": {"HSE06": [9.7, 3.7, 16.9, 1.8, 2.0, -3.2], "DD-r²SCAN": [10.6, 4.0, 17.2, 1.9, 1.7, -3.2], "r²SCAN": [10.9, 4.9, 16.9, 1.8, 1.4, -3.0]}, "relaxation_volume_Å3": {"HSE06": 9.5, "DD-r²SCAN": 11.9, "r²SCAN": 12.5}, "relaxation_volume_with_the_Fermi_level_at_the_conduction_band_Å3": {"HSE06": 7.7, "DD-r²SCAN": 12.9, "r²SCAN": 12.9}, "slopes_of_the_formation_energy": {"meV_per_%_of_biaxial_strain": {"(0 0 1)": {"HSE06": 34, "DD-r²SCAN": 34, "r²SCAN": 18}}, "meV_per_%_of_strain_under_uniaxial_stress": {"[1 0 0]": {"HSE06": -50, "DD-r²SCAN": -74, "r²SCAN": -72}}}}, {"charge": 1, "net_spin_μB": 0, "structure_in_HSE06": {"point_group_within_0.1_Å": "1", "in_words": "One H lies between the sites, with 1 C at 1.09 Å. One C lies between the sites, with 1 H at 1.09 Å, 1 O at 1.48 Å and 2 Zr at 2.18 to 2.26 Å. A site of O, which in the perfect crystal has 3 neighbours at a mean 2.08 Å, is empty, with 3 Zr at 2.17 to 2.23 Å from its middle. The host's other largest moves are O by 0.41 Å.", "nearest_atoms_Å": ["H 0.49 -0.62 -0.42", "C -0.18 0.23 -0.32", "O -0.06 0.97 -1.60", "Zr -2.12 -0.73 0.33", "Zr 1.01 2.03 0.02", "Zr 0.50 -0.34 2.69"]}, "Bader_charges_and_volumes_in_HSE06": "H -0.05 e and 3.5 Å³; C -0.49 e and 11.4 Å³", "elastic_dipole_eV": {"HSE06": [4.8, 7.6, 1.6, 1.3, 3.1, 1.0], "DD-r²SCAN": [5.2, 7.7, 1.4, 1.5, 3.1, 0.9], "r²SCAN": [5.2, 7.6, 1.6, 1.4, 2.9, 0.8]}, "relaxation_volume_Å3": {"HSE06": 2.4, "DD-r²SCAN": 1.9, "r²SCAN": 2.2}, "relaxation_volume_with_the_Fermi_level_at_the_conduction_band_Å3": {"HSE06": 1.9, "DD-r²SCAN": 2.2, "r²SCAN": 2.3}, "slopes_of_the_formation_energy": {"meV_per_%_of_biaxial_strain": {"(0 0 1)": {"HSE06": -96, "DD-r²SCAN": -104, "r²SCAN": -101}}, "meV_per_%_of_strain_under_uniaxial_stress": {"[1 0 0]": {"HSE06": 0, "DD-r²SCAN": -1, "r²SCAN": -3}}}}, {"charge": -1, "net_spin_μB": 0, "structure_in_HSE06": {"point_group_within_0.1_Å": "1", "in_words": "One C has 1 H at 1.10 Å and 4 Zr at 2.18 to 2.26 Å, and lies on a site of O, which in the perfect crystal has 4 neighbours at a mean 2.21 Å. One H lies between the sites, with 1 C at 1.10 Å.", "nearest_atoms_Å": ["C -0.34 0.26 -0.35", "H 0.34 -0.26 0.35", "Zr 0.23 1.83 1.05", "Zr -1.99 -0.82 0.63", "Zr -1.48 1.27 -1.95", "Zr 0.69 -1.28 -1.63"]}, "Bader_charges_and_volumes_in_HSE06": "C -1.56 e and 13.0 Å³; H +0.01 e and 3.2 Å³", "elastic_dipole_eV": {"HSE06": [9.9, 8.8, 6.3, 2.4, -1.9, -0.2], "DD-r²SCAN": [11.1, 9.0, 8.4, 2.4, -2.1, -0.2], "r²SCAN": [10.6, 8.5, 7.9, 2.3, -1.9, -0.2]}, "relaxation_volume_Å3": {"HSE06": 6.6, "DD-r²SCAN": 8.8, "r²SCAN": 8.8}, "relaxation_volume_with_the_Fermi_level_at_the_conduction_band_Å3": {"HSE06": 7.2, "DD-r²SCAN": 8.5, "r²SCAN": 8.6}, "slopes_of_the_formation_energy": {"meV_per_%_of_biaxial_strain": {"(0 0 1)": {"HSE06": -135, "DD-r²SCAN": -123, "r²SCAN": -118}}, "meV_per_%_of_strain_under_uniaxial_stress": {"[1 0 0]": {"HSE06": -65, "DD-r²SCAN": -80, "r²SCAN": -76}}}}], "levels": [{"transition": "(+3/+1)", "above_the_valence_band_eV": {"HSE06": 2.74, "DD-r²SCAN": 3.0, "r²SCAN": 1.87}, "growth_of_its_distance_from_the_valence_band_meV_per_GPa": {"HSE06": -22, "DD-r²SCAN": -31, "r²SCAN": -32}, "growth_of_its_distance_from_the_conduction_band_meV_per_GPa": {"HSE06": 18, "DD-r²SCAN": 33, "r²SCAN": 33}}, {"transition": "(+1/-1)", "notes": ["These charges' lowest forms are different centres, on unlike sites. So this level and its shifts hold only if the defect can move from one to the other."], "above_the_valence_band_eV": {"HSE06": 2.95, "DD-r²SCAN": 3.33, "r²SCAN": 2.17}, "growth_of_its_distance_from_the_valence_band_meV_per_GPa": {"HSE06": 13, "DD-r²SCAN": 21, "r²SCAN": 20}, "growth_of_its_distance_from_the_conduction_band_meV_per_GPa": {"HSE06": -17, "DD-r²SCAN": -20, "r²SCAN": -20}}], "agreement_of_the_methods": "Each of the defect's volumes and slopes has 3 methods. Of the 15 that aren't close to zero, they agree on every sign, and their range is a median 24% of the largest size. They agree on the order of the charges' volumes.", "series_in_HSE06": {"hydrostatic_pressure": {"volume_change_%": [-1.5, 0.0, 1.5], "pressure_GPa": [2.91, 0.0, -3.05], "band_gap_eV": [5.294, 5.296, 5.311], "charge_+3": {"change_in_formation_energy_meV": [196, 0, -191], "the_same_at_the_conduction_band_meV": [190, 0, -146], "mean_distance_from_H_to_its_1_nearest_C_Å": [1.083, 1.084, 1.086], "mean_distance_from_C_to_its_1_nearest_H_Å": [1.083, 1.084, 1.086]}, "charge_+1": {"change_in_formation_energy_meV": [46, 0, -51], "the_same_at_the_conduction_band_meV": [43, 0, -36], "mean_distance_from_H_to_its_1_nearest_C_Å": [1.086, 1.087, 1.088], "mean_distance_from_C_to_its_1_nearest_H_Å": [1.086, 1.087, 1.088]}, "charge_-1": {"change_in_formation_energy_meV": [140, 0, -118], "mean_distance_from_C_to_its_1_nearest_H_Å": [1.099, 1.1, 1.101], "mean_distance_from_H_to_its_1_nearest_C_Å": [1.099, 1.1, 1.101]}, "(+3/+1)_above_the_valence_band_eV": [2.664, 2.739, 2.809], "(+1/-1)_between_different_centres_above_the_valence_band_eV": [2.998, 2.951, 2.917]}, "biaxial_strain_on_(0 0 1)": {"strain_%": [-2.0, -1.0, 0.0, 1.0, 2.0], "stress_GPa": [-8.19, -4.09, 0.0, 3.97, 7.74], "volume_change_per_unit_strain": 1.05, "band_gap_eV": [5.553, 5.396, 5.296, 5.226, 5.17], "rise_of_the_valence_top_beyond_its_mean_slope_meV": [-42, -12, 0, -10, -36], "charge_+3": {"change_in_formation_energy_meV": [-232, -84, 0, 2, -57], "the_same_at_the_conduction_band_meV": [539, 215, 0, -208, -436], "mean_distance_from_H_to_its_1_nearest_C_Å": [1.078, 1.081, 1.084, 1.088, 1.092], "mean_distance_from_C_to_its_1_nearest_H_Å": [1.078, 1.081, 1.084, 1.088, 1.092]}, "charge_+1": {"change_in_formation_energy_meV": [175, 88, 0, -101, -211], "the_same_at_the_conduction_band_meV": [432, 188, 0, -171, -338], "mean_distance_from_H_to_its_1_nearest_C_Å": [1.081, 1.084, 1.087, 1.09, 1.093], "mean_distance_from_C_to_its_1_nearest_H_Å": [1.081, 1.084, 1.087, 1.09, 1.093]}, "charge_-1": {"change_in_formation_energy_meV": [314, 147, 0, -126, -234], "mean_distance_from_C_to_its_1_nearest_H_Å": [1.1, 1.1, 1.1, 1.1, 1.1], "mean_distance_from_H_to_its_1_nearest_C_Å": [1.1, 1.1, 1.1, 1.1, 1.1]}, "(+3/+1)_above_the_valence_band_eV": [2.943, 2.826, 2.739, 2.688, 2.662], "(+1/-1)_between_different_centres_above_the_valence_band_eV": [3.02, 2.98, 2.951, 2.938, 2.94]}, "uniaxial_stress_along_[1 0 0]": {"strain_%": [-1.0, 0.0, 1.0], "stress_GPa": [-2.3, 0.0, 2.43], "volume_change_per_unit_strain": 0.47, "band_gap_eV": [5.296, 5.296, 5.285], "charge_+3": {"change_in_formation_energy_meV": [63, 0, -57], "the_same_at_the_conduction_band_meV": [63, 0, -90], "mean_distance_from_H_to_its_1_nearest_C_Å": [1.083, 1.084, 1.086], "mean_distance_from_C_to_its_1_nearest_H_Å": [1.083, 1.084, 1.086]}, "charge_+1": {"change_in_formation_energy_meV": [2, 0, -1], "the_same_at_the_conduction_band_meV": [2, 0, -12], "mean_distance_from_H_to_its_1_nearest_C_Å": [1.087, 1.087, 1.087], "mean_distance_from_C_to_its_1_nearest_H_Å": [1.087, 1.087, 1.087]}, "charge_-1": {"change_in_formation_energy_meV": [67, 0, -63], "mean_distance_from_C_to_its_1_nearest_H_Å": [1.099, 1.1, 1.101], "mean_distance_from_H_to_its_1_nearest_C_Å": [1.099, 1.1, 1.101]}, "(+3/+1)_above_the_valence_band_eV": [2.709, 2.739, 2.767], "(+1/-1)_between_different_centres_above_the_valence_band_eV": [2.983, 2.951, 2.92]}}, "run_times": ["HSE06 relaxation and search for lower states of the perfect supercell, in the DFT code (144 atoms): 37 s on one H200.", "HSE06 relaxation and search for lower states, in the DFT code, 3 runs (145 atoms): 32 to 35 s each on one H200.", "HSE06 relaxations and searches for lower states under strain of the perfect supercell, in the DFT code, 2 runs (144 atoms): 54 to 107 s each on one H100.", "HSE06 relaxations and searches for lower states under strain of the perfect supercell, in the DFT code (144 atoms): 51 s on one H200.", "HSE06 relaxations and searches for lower states under strain, in the DFT code, 3 runs (145 atoms): 195 to 225 s each on one H200.", "DD-r²SCAN relaxation and search for lower states of the perfect supercell, in the DFT code (144 atoms): 49 s on one H200.", "DD-r²SCAN relaxation and search for lower states, in the DFT code (145 atoms): 45 s on one H100.", "DD-r²SCAN relaxation and search for lower states, in the DFT code, 2 runs (145 atoms): 42 to 44 s each on one H200.", "r²SCAN relaxation and search for lower states of the perfect supercell, in the DFT code (144 atoms): 147 s on 8 vCPUs (AMD EPYC).", "r²SCAN relaxation and search for lower states, in the DFT code, 3 runs (145 atoms): 186 to 263 s each on 8 vCPUs (AMD EPYC)."]}